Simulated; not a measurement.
{"material": "C2/m GaTe(20-1) on R-3m Sr₂NI(10-14)", "family": "junctions of semiconductors and insulators", "design": {"substrate": "Sr2NI", "film": "GaTe", "fit": 1}, "method": "One abrupt interface between two stoichiometric slabs in vacuum, at 0 K, with the film strained to the substrate. Indices are on the axes of each space group's standard setting. Each crystal was relaxed beforehand in r²SCAN+rVV10 in VASP. The learned potential PET-MAD ranked its faces and endings, and with D3 chose the arrangement, and but for magnetic metals and some other magnets set the film's thinning and inner displacements and each slab's far face, which DFT holds as they are. r²SCAN+rVV10 in our DFT code (PAW, 480 eV, dipole correction) relaxed up to 6 Å on each side of the interface, and the same atoms of each slab alone, for up to three pairs of endings. The values are those of the pair with the highest work of separation less the cost of its two cuts, which is the potential's less what the bare slabs gain in DFT. Band edges are those of the unstrained bulk crystals in HSE06, plus any spin–orbit shift from r²SCAN in VASP, lined up by the atoms' potentials in each slab's middle, and followed to the interface along any field there.", "check_against_measurements": {"summary": "The valence offsets were compared with published measurements on 103 pairs, whatever face was measured, and the conduction offsets on 40, many of them derived from measured gaps. They were 0.91 and 0.93 eV off (root mean square). Half of the valence offsets were within 0.38 eV, but 19 missed by over 1 eV, and the worst by 3.9 eV. Sorted afterwards, those with a face that is said to be made neutral by a partly filled plane, or with a warning of a field, did no better than predicting no change, and those with a gap of over 6 eV were about 1.2 eV off. The work and the dipole are unchecked. About a fifth of the library was added after this comparison: most of its magnets, ordered alloys and semimetals, every crystal of over 24 atoms, and those with Pr, Nd or a noble gas.", "properties": {"valence offset": {"bar": "missed, with a mean error in a change of 0.92 eV, against a bar of 0.35 and 1.76 for predicting no change", "least_change_taken_as_resolved": "0.95 eV"}, "conduction offset": {"bar": "missed, with a mean error in a change of 0.70 eV, against a bar of 0.35 and 1.42 for predicting no change", "least_change_taken_as_resolved": "0.95 eV"}}}, "known_limit": "Our DFT code often warns that a k-mesh, which is shifted off Γ, lacks the crystal's symmetry. For 107 bulk crystals with that warning, the HSE06 gaps were within 0.1 eV of VASP's. Its effect on the slabs is untested.", "warnings": ["Nothing tests how far the two crystals would react in time, or whether this interface could be grown. Other faces, endings or oxygen contents can give very different values."], "substrate": {"formula": "Sr2NI", "space_group": "R-3m", "lattice_lengths_A": [4.003, 4.003, 23.135], "face": "(10-14)", "cells_in_the_ending": 1, "outer_planes_before_relaxing": "Sr, NI at 0.3 Å, Sr at 0.6 Å, Sr at 3.0 Å", "on_the_relaxed_bare_face": "each element's outermost atom lies at a depth of 0.0 Å for I, 0.2 Å for Sr and 0.7 Å for N", "hse06_gap_eV": 2.8, "r2scan_rvv10_gap_without_spin_orbit_coupling_eV": 2.2, "spin_orbit_coupling_included": true, "bare_ionisation_energy_eV": 4.11, "bare_electron_affinity_eV": 1.31}, "film": {"formula": "GaTe", "space_group": "C2/m", "lattice_lengths_A": [17.613, 4.071, 10.493], "face": "(20-1)", "cells_in_the_ending": 1, "outer_planes_before_relaxing": "Te, Te₂ at 0.8 Å, Ga₂ at 1.5 Å, Ga at 2.4 Å", "on_the_relaxed_bare_face": "each element's outermost atom lies at a depth of 0.0 Å for Te and 1.3 Å for Ga", "note": "The lattice lengths are the unstrained crystal's, and the bare levels the strained film's.", "hse06_gap_eV": 1.65, "r2scan_rvv10_gap_without_spin_orbit_coupling_eV": 1.33, "spin_orbit_coupling_included": true, "bare_ionisation_energy_eV": 5.04, "bare_electron_affinity_eV": 3.39}, "fit": "3 cells of GaTe(20-1) on 4 of Sr₂NI(10-14), with [010] along [4-40-1], in 144.0 Å² and 220 atoms; the film is strained by +2.7% and −3.1% in the plane and +0.5% along its normal", "values": {"valence_offset_eV": -0.58, "conduction_offset_eV": -1.73, "work_of_separation_J_per_m2": 0.26, "shortest_distance_across_A": 3.31, "interface_dipole_eV": 0.35, "alignment": "staggered (type II), with the lower conduction edge in GaTe and the higher valence edge in Sr₂NI"}, "standard_errors": {}, "definitions": {"valence_offset_eV": "The film's valence edge less the substrate's.", "conduction_offset_eV": "The film's conduction edge less the substrate's.", "work_of_separation_J_per_m2": "The energy to part the interface into two relaxed slabs, with the film still strained.", "shortest_distance_across_A": "The shortest distance between an atom of the substrate and one of the film.", "interface_dipole_eV": "How far joining raises the film's levels against the substrate's, from where a common vacuum level puts them."}, "search": ["the learned potential PET-MAD, with D3's dispersion, relaxed 32 placings, and has a work of separation of 0.32 J/m² for this one", "Sr₂NI ends, before relaxing and in one cell of its face, in Sr, NI at 0.3 Å, Sr at 0.6 Å, Sr at 3.0 Å", "GaTe ends, before relaxing and in one cell of its face, in Te, Te₂ at 0.8 Å, Ga₂ at 1.5 Å, Ga at 2.4 Å"], "other_endings": [], "bonding": "shortest distance across 3.31 Å (Te–N, the film's atom first); contacts within 1.17 times their covalent radii and 0.7 Å of both atoms' shortest: Te–Sr 3.5 per nm² at 3.54–3.83 Å", "structure": {"cell_A": [[8.005, 8.991, 0.0], [-8.005, 8.991, 0.0], [0.0, 0.0, 56.0]], "symbols": "Sr N I Sr Sr N I Sr Sr N I Sr Sr N I Sr Sr N I Sr Sr N I Sr Sr N I Sr Sr N I Sr Sr N I Sr Sr N I Sr Sr N I Sr Sr N I Sr Sr N I Sr Sr N I Sr Sr N I Sr Sr N I Sr Sr N I Sr Sr N I Sr Sr N I Sr Sr N I Sr Sr N I Sr Sr N I Sr Sr N I Sr Sr N I Sr Sr N I Sr Sr N I Sr Sr N I Sr Sr N I Sr Te Te Te Ga Ga Ga Ga Ga Ga Te Te Te Te Te Te Ga Ga Ga Ga Ga Ga Te Te Te Te Te Te Ga Ga Ga Ga Ga Ga Te Te Te Te Te Te Ga Ga Ga Ga Ga Ga Te Te Te Te Te Te Ga Ga Ga Ga Ga Ga Te Te Te Te Te Te Ga Ga Ga Ga Ga Ga Te Te Te Te Te Te Ga Ga Ga Ga Ga Ga Te Te Te Te Te Te Ga Ga Ga Ga Ga Ga Te Te Te Te Te Te Ga Ga Ga Ga Ga Ga Te Te Te", "substrate_atoms": 112, "positions_from_the_learned_potential_A": [[-2.0, 14.62, 7.29], [-0.0, 16.14, 7.76], [-0.0, 11.67, 7.12], [-2.0, 8.93, 7.82], [4.0, 7.33, 10.23], [-2.0, 9.09, 10.46], [-2.0, 13.49, 10.41], [0.0, 10.78, 10.71], [-2.0, 9.13, 13.09], [0.0, 10.85, 13.41], [0.0, 15.35, 13.41], [-2.0, 12.58, 13.72], [-4.0, 10.91, 16.07], [-2.0, 12.64, 16.38], [6.0, 8.14, 16.38], [-0.0, 14.36, 16.7], [-2.0, 12.7, 19.04], [0.0, 14.42, 19.36], [0.0, 9.92, 19.36], [6.0, 7.15, 19.67], [4.01, 5.51, 22.09], [6.0, 7.2, 22.3], [-2.01, 11.76, 22.36], [-0.0, 17.96, 22.58], [6.0, 7.36, 25.02], [-4.04, 9.11, 25.04], [4.05, 4.62, 25.55], [-2.05, 10.62, 25.59], [2.0, 5.63, 7.29], [4.0, 7.15, 7.76], [-4.01, 11.67, 7.12], [-6.01, 8.93, 7.82], [-0.0, 7.33, 10.23], [-6.01, 9.09, 10.46], [2.0, 4.5, 10.41], [-4.0, 10.78, 10.71], [-6.0, 9.13, 13.09], [-4.0, 10.85, 13.41], [4.0, 6.36, 13.41], [2.0, 3.58, 13.72], [0.0, 1.92, 16.07], [2.0, 3.64, 16.38], [2.0, 8.14, 16.38], [4.0, 5.37, 16.7], [2.0, 3.71, 19.04], [4.0, 5.43, 19.36], [-4.0, 9.92, 19.36], [2.0, 7.15, 19.67], [0.0, 5.51, 22.06], [2.0, 7.2, 22.29], [2.01, 2.76, 22.37], [4.01, 8.96, 22.57], [2.0, 7.38, 25.01], [-0.02, 0.13, 25.06], [0.06, 4.58, 25.45], [-6.03, 10.63, 25.63], [2.0, 14.62, 7.29], [-4.01, 7.15, 7.76], [4.0, 11.67, 7.12], [2.0, 8.93, 7.82], [-0.0, 16.32, 10.23], [2.0, 9.09, 10.46], [2.0, 13.49, 10.41], [4.0, 10.78, 10.71], [2.0, 9.13, 13.09], [4.0, 10.85, 13.41], [-4.0, 6.36, 13.41], [2.0, 12.58, 13.72], [0.0, 10.91, 16.07], [2.0, 12.64, 16.38], [-6.0, 8.14, 16.38], [-4.0, 5.37, 16.7], [2.0, 12.7, 19.04], [-4.0, 5.43, 19.36], [4.0, 9.92, 19.36], [-6.0, 7.15, 19.67], [0.0, 14.51, 22.07], [-6.01, 7.22, 22.27], [1.99, 11.75, 22.31], [-4.02, 8.96, 22.57], [-6.01, 7.36, 25.02], [-0.05, 9.11, 24.99], [0.04, 13.63, 25.44], [1.99, 10.68, 25.49], [-2.0, 5.63, 7.29], [-0.0, 7.15, 7.76], [-0.0, 2.68, 7.12], [6.0, 8.93, 7.82], [-4.01, 7.33, 10.23], [6.0, 9.09, 10.46], [-2.0, 4.5, 10.41], [0.0, 1.79, 10.71], [6.0, 9.13, 13.09], [-0.0, 1.86, 13.41], [-0.0, 6.36, 13.41], [-2.0, 3.58, 13.72], [4.0, 10.91, 16.07], [-2.0, 3.64, 16.38], [-2.0, 8.14, 16.38], [-0.0, 5.37, 16.7], [-2.0, 3.71, 19.04], [0.0, 5.43, 19.36], [-0.0, 0.93, 19.36], [-2.0, 7.15, 19.67], [-4.0, 5.52, 22.04], [-2.0, 7.19, 22.26], [-2.0, 2.76, 22.35], [-0.01, 8.95, 22.55], [-2.0, 7.35, 24.96], [3.98, 9.13, 25.03], [-3.99, 4.67, 25.29], [5.98, 10.64, 25.62], [1.08, 3.73, 48.88], [-5.41, 8.84, 48.18], [-0.42, 7.58, 48.06], [3.26, 4.49, 47.54], [-0.58, 5.05, 47.27], [-3.58, 9.91, 46.54], [-1.72, 8.5, 45.87], [3.31, 4.4, 45.13], [-0.52, 4.92, 44.85], [-4.85, 10.86, 44.35], [-2.55, 6.56, 44.23], [1.67, 5.69, 43.5], [-4.69, 8.31, 41.31], [-0.48, 7.44, 40.59], [1.82, 3.13, 40.46], [-2.5, 9.07, 39.97], [-3.67, 12.6, 39.67], [-1.33, 5.51, 38.95], [0.55, 4.11, 38.29], [-2.44, 9.01, 37.56], [-3.61, 12.54, 37.25], [-2.6, 6.49, 36.77], [2.37, 5.18, 36.65], [-4.09, 10.3, 35.92], [0.23, 6.93, 33.72], [1.77, 3.06, 33.01], [-3.98, 7.78, 32.86], [-0.26, 4.7, 32.38], [-1.43, 8.28, 32.16], [3.56, 4.16, 31.37], [-5.24, 8.7, 30.64], [-0.19, 4.61, 29.96], [-1.4, 8.17, 29.74], [2.31, 5.04, 29.15], [-3.39, 9.85, 29.05], [-1.92, 5.96, 28.42], [6.41, 9.72, 48.88], [-0.07, 14.83, 48.18], [-3.09, 4.58, 48.06], [0.59, 1.5, 47.54], [4.76, 11.05, 47.27], [1.75, 15.91, 46.54], [-4.38, 5.5, 45.87], [0.65, 1.4, 45.13], [4.82, 10.92, 44.85], [0.49, 16.86, 44.35], [2.79, 12.55, 44.23], [-1.0, 2.69, 43.5], [0.64, 14.3, 41.31], [-3.15, 4.44, 40.59], [7.16, 9.13, 40.46], [-5.17, 6.07, 39.97], [-6.34, 9.6, 39.67], [4.01, 11.51, 38.95], [5.88, 10.1, 38.29], [-5.11, 6.01, 37.56], [-6.27, 9.54, 37.25], [2.74, 12.48, 36.77], [-0.3, 2.19, 36.65], [1.25, 16.3, 35.92], [-2.44, 3.93, 33.72], [7.11, 9.06, 33.01], [1.37, 13.77, 32.91], [5.09, 10.69, 32.4], [-4.12, 5.24, 32.14], [0.92, 1.14, 31.36], [0.11, 14.7, 30.69], [5.17, 10.49, 29.99], [-4.09, 5.17, 29.73], [-0.36, 2.08, 29.1], [1.92, 15.77, 28.99], [3.44, 11.85, 28.5], [3.74, 6.73, 48.88], [-2.74, 11.83, 48.18], [2.24, 10.58, 48.06], [5.93, 7.49, 47.54], [2.09, 8.05, 47.27], [-0.92, 12.91, 46.54], [0.95, 11.49, 45.87], [5.98, 7.39, 45.13], [2.15, 7.92, 44.85], [-2.18, 13.86, 44.35], [0.12, 9.56, 44.23], [4.34, 8.69, 43.5], [-2.03, 11.31, 41.31], [2.19, 10.43, 40.59], [4.49, 6.13, 40.46], [0.16, 12.07, 39.97], [-1.0, 15.6, 39.67], [1.34, 8.51, 38.95], [3.22, 7.11, 38.29], [0.23, 12.0, 37.56], [-0.94, 15.54, 37.25], [0.07, 9.48, 36.77], [5.04, 8.18, 36.65], [-1.42, 13.3, 35.92], [2.89, 9.93, 33.72], [4.44, 6.06, 33.01], [-1.32, 10.77, 32.99], [2.42, 7.69, 32.39], [1.18, 11.23, 32.2], [6.25, 7.13, 31.35], [-2.57, 11.73, 30.78], [2.48, 7.57, 29.97], [1.23, 11.05, 29.8], [5.0, 8.0, 29.09], [-0.75, 12.73, 29.11], [0.81, 8.87, 28.34]], "relaxed_positions_A": [[-2.0, 14.62, 7.29], [-0.0, 16.14, 7.76], [-0.0, 11.67, 7.12], [-2.0, 8.93, 7.82], [4.0, 7.33, 10.23], [-2.0, 9.09, 10.46], [-2.0, 13.49, 10.41], [0.0, 10.78, 10.71], [-2.0, 9.13, 13.09], [0.0, 10.85, 13.41], [0.0, 15.35, 13.41], [-2.0, 12.58, 13.72], [-4.0, 10.91, 16.07], [-2.0, 12.64, 16.38], [6.0, 8.14, 16.38], [0.0, 14.36, 16.7], [-2.0, 12.7, 19.04], [0.0, 14.42, 19.36], [0.0, 9.92, 19.36], [6.0, 7.15, 19.67], [4.01, 5.5, 22.05], [6.0, 7.19, 22.31], [-2.0, 11.76, 22.4], [0.0, 17.95, 22.55], [6.02, 7.34, 24.96], [-4.02, 9.1, 25.02], [4.06, 4.61, 25.63], [-2.06, 10.64, 25.57], [2.0, 5.63, 7.29], [4.0, 7.15, 7.76], [-4.01, 11.67, 7.12], [-6.01, 8.93, 7.82], [-0.0, 7.33, 10.23], [-6.01, 9.09, 10.46], [2.0, 4.5, 10.41], [-4.0, 10.78, 10.71], [-6.0, 9.13, 13.09], [-4.0, 10.85, 13.41], [4.0, 6.36, 13.41], [2.0, 3.58, 13.72], [0.0, 1.92, 16.07], [2.0, 3.64, 16.38], [2.0, 8.14, 16.38], [4.0, 5.37, 16.7], [2.0, 3.71, 19.04], [4.0, 5.43, 19.36], [-4.0, 9.92, 19.36], [2.0, 7.15, 19.67], [0.0, 5.5, 22.04], [2.0, 7.2, 22.33], [2.02, 2.77, 22.4], [4.02, 8.95, 22.54], [2.03, 7.34, 24.94], [-0.01, 0.12, 25.02], [0.07, 4.57, 25.52], [-6.03, 10.62, 25.59], [2.0, 14.62, 7.29], [-4.01, 7.15, 7.76], [4.0, 11.67, 7.12], [2.0, 8.93, 7.82], [-0.0, 16.32, 10.23], [2.0, 9.09, 10.46], [2.0, 13.49, 10.41], [4.0, 10.78, 10.71], [2.0, 9.13, 13.09], [4.0, 10.85, 13.41], [-4.0, 6.36, 13.41], [2.0, 12.58, 13.72], [0.0, 10.91, 16.07], [2.0, 12.64, 16.38], [-6.0, 8.14, 16.38], [-4.0, 5.37, 16.7], [2.0, 12.7, 19.04], [-4.0, 5.43, 19.36], [4.0, 9.92, 19.36], [-6.0, 7.15, 19.67], [0.0, 14.5, 22.04], [-6.0, 7.21, 22.3], [2.0, 11.75, 22.33], [-4.01, 8.97, 22.55], [-6.01, 7.35, 24.94], [-0.04, 9.12, 25.03], [0.06, 13.62, 25.5], [2.01, 10.68, 25.45], [-2.0, 5.63, 7.29], [-0.0, 7.15, 7.76], [-0.0, 2.68, 7.12], [6.0, 8.93, 7.82], [-4.01, 7.33, 10.23], [6.0, 9.09, 10.46], [-2.0, 4.5, 10.41], [0.0, 1.79, 10.71], [6.0, 9.13, 13.09], [0.0, 1.86, 13.41], [0.0, 6.36, 13.41], [-2.0, 3.58, 13.72], [4.0, 10.91, 16.07], [-2.0, 3.64, 16.38], [-2.0, 8.14, 16.38], [0.0, 5.37, 16.7], [-2.0, 3.71, 19.04], [0.0, 5.43, 19.36], [0.0, 0.93, 19.36], [-2.0, 7.15, 19.67], [-4.0, 5.51, 22.02], [-1.99, 7.21, 22.3], [-1.99, 2.76, 22.38], [-0.01, 8.95, 22.55], [-2.01, 7.34, 24.92], [3.99, 9.11, 25.01], [-3.97, 4.66, 25.32], [6.0, 10.62, 25.57], [1.07, 3.7, 48.89], [-5.42, 8.81, 48.18], [-0.43, 7.55, 48.07], [3.25, 4.47, 47.54], [-0.59, 5.03, 47.27], [-3.59, 9.89, 46.54], [-1.72, 8.47, 45.88], [3.31, 4.37, 45.14], [-0.53, 4.9, 44.86], [-4.86, 10.84, 44.36], [-2.56, 6.54, 44.23], [1.66, 5.66, 43.51], [-4.7, 8.28, 41.31], [-0.49, 7.41, 40.6], [1.81, 3.11, 40.47], [-2.51, 9.04, 39.98], [-3.68, 12.58, 39.68], [-1.34, 5.49, 38.95], [0.54, 4.08, 38.29], [-2.45, 8.98, 37.56], [-3.61, 12.51, 37.26], [-2.61, 6.46, 36.78], [2.36, 5.16, 36.65], [-4.09, 10.28, 35.93], [0.22, 6.9, 33.73], [1.76, 3.04, 33.02], [-3.96, 7.75, 32.83], [-0.27, 4.67, 32.39], [-1.41, 8.25, 32.13], [3.55, 4.13, 31.38], [-5.24, 8.68, 30.65], [-0.22, 4.61, 29.98], [-1.39, 8.18, 29.7], [2.28, 5.06, 29.2], [-3.41, 9.83, 29.05], [-1.94, 5.94, 28.43], [6.4, 9.7, 48.89], [-0.08, 14.8, 48.18], [-3.1, 4.56, 48.07], [0.58, 1.47, 47.54], [4.75, 11.02, 47.27], [1.74, 15.88, 46.54], [-4.39, 5.48, 45.88], [0.64, 1.37, 45.14], [4.81, 10.89, 44.86], [0.48, 16.83, 44.36], [2.78, 12.53, 44.23], [-1.01, 2.67, 43.51], [0.63, 14.28, 41.31], [-3.16, 4.41, 40.6], [7.15, 9.1, 40.47], [-5.18, 6.05, 39.98], [-6.35, 9.58, 39.68], [4.0, 11.48, 38.95], [5.87, 10.08, 38.29], [-5.12, 5.98, 37.56], [-6.28, 9.52, 37.26], [2.73, 12.46, 36.78], [-0.3, 2.16, 36.65], [1.24, 16.27, 35.93], [-2.45, 3.91, 33.73], [7.1, 9.03, 33.02], [1.36, 13.74, 32.89], [5.08, 10.66, 32.41], [-4.13, 5.2, 32.13], [0.91, 1.12, 31.37], [0.1, 14.68, 30.7], [5.14, 10.49, 30.0], [-4.11, 5.15, 29.72], [-0.37, 2.07, 29.15], [1.9, 15.75, 29.01], [3.41, 11.83, 28.5], [3.74, 6.7, 48.89], [-2.75, 11.81, 48.18], [2.24, 10.55, 48.07], [5.92, 7.47, 47.54], [2.08, 8.02, 47.27], [-0.93, 12.88, 46.54], [0.94, 11.47, 45.88], [5.97, 7.37, 45.14], [2.14, 7.89, 44.86], [-2.19, 13.83, 44.36], [0.11, 9.53, 44.23], [4.33, 8.66, 43.51], [-2.03, 11.28, 41.31], [2.18, 10.41, 40.6], [4.48, 6.1, 40.47], [0.15, 12.04, 39.98], [-1.01, 15.57, 39.68], [1.33, 8.49, 38.95], [3.21, 7.08, 38.29], [0.22, 11.98, 37.56], [-0.95, 15.51, 37.26], [0.06, 9.46, 36.78], [5.03, 8.15, 36.65], [-1.43, 13.28, 35.93], [2.89, 9.9, 33.73], [4.43, 6.03, 33.02], [-1.33, 10.74, 32.99], [2.41, 7.67, 32.39], [1.17, 11.19, 32.18], [6.22, 7.11, 31.35], [-2.58, 11.69, 30.8], [2.42, 7.62, 29.96], [1.2, 11.01, 29.77], [4.97, 8.0, 29.12], [-0.77, 12.71, 29.13], [0.77, 8.86, 28.23]], "largest_force_eV_per_A": 0.022}, "run_times": ["structure search with the learned potential PET-MAD and D3 (220 atoms): 381 s on 16 vCPUs (AMD EPYC).", "r²SCAN+rVV10 potentials and edges of a bulk crystal in our DFT code, 2 runs (4 to 12 atoms): 5 to 12 s each on 16 vCPUs (AMD EPYC, Intel Xeon).", "HSE06 band edges of a bulk crystal in our DFT code, 2 runs (4 to 12 atoms): 7 to 23 s each on 16 vCPUs (AMD EPYC, Intel Xeon).", "r²SCAN+rVV10 relaxation of a slab in our DFT code, 3 runs (108 to 220 atoms): 210 to 1,643 s each on 16 vCPUs (AMD EPYC, Intel Xeon).", "r²SCAN+rVV10 single point of a slab in our DFT code, 3 runs (108 to 220 atoms): 69 to 911 s each on 16 vCPUs (Intel Xeon)."]}